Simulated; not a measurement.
{"material": "P-4m2 AlGaAs₂(100) [zincblende (110)] on Pm-3m BaZrO₃(100)", "family": "junctions of semiconductors and insulators", "design": {"substrate": "BaZrO3", "film": "AlGaAs2", "fit": 1}, "method": "One abrupt interface between two stoichiometric slabs in vacuum, at 0 K, with the film strained to the substrate. Indices are on the axes of each space group's standard setting. Each crystal was relaxed beforehand in r²SCAN+rVV10 in VASP. The learned potential PET-MAD ranked its faces and endings, and with D3 chose the arrangement, and but for magnetic metals and some other magnets set the film's thinning and inner displacements and each slab's far face, which DFT holds as they are. r²SCAN+rVV10 in our DFT code (PAW, 480 eV, dipole correction) relaxed up to 6 Å on each side of the interface, and the same atoms of each slab alone, for up to three pairs of endings. The values are those of the pair with the highest work of separation less the cost of its two cuts, which is the potential's less what the bare slabs gain in DFT. Band edges are those of the unstrained bulk crystals in HSE06, plus any spin–orbit shift from r²SCAN in VASP, lined up by the atoms' potentials in each slab's middle, and followed to the interface along any field there.", "check_against_measurements": {"summary": "The valence offsets were compared with published measurements on 103 pairs, whatever face was measured, and the conduction offsets on 40, many of them derived from measured gaps. They were 0.91 and 0.93 eV off (root mean square). Half of the valence offsets were within 0.38 eV, but 19 missed by over 1 eV, and the worst by 3.9 eV. Sorted afterwards, those with a face that is said to be made neutral by a partly filled plane, or with a warning of a field, did no better than predicting no change, and those with a gap of over 6 eV were about 1.2 eV off. The work and the dipole are unchecked. About a fifth of the library was added after this comparison: most of its magnets, ordered alloys and semimetals, every crystal of over 24 atoms, and those with Pr, Nd or a noble gas.", "properties": {"valence offset": {"bar": "missed, with a mean error in a change of 0.92 eV, against a bar of 0.35 and 1.76 for predicting no change", "least_change_taken_as_resolved": "0.95 eV"}, "conduction offset": {"bar": "missed, with a mean error in a change of 0.70 eV, against a bar of 0.35 and 1.42 for predicting no change", "least_change_taken_as_resolved": "0.95 eV"}}}, "warnings": ["Under this face, AlGaAs₂'s ordered cell has planes with unlike shares of Ga and Al, where a random alloy's are alike. So its bare levels and the values belong to this ordering and ending, and needn't be the alloy's.", "AlGaAs₂ is a small ordered cell, which stands for a crystal whose mixed atoms are usually disordered. Its gap and band edges may differ from a random one's by a few tenths of an eV.", "Nothing tests how far the two crystals would react in time, or whether this interface could be grown. Other faces, endings or oxygen contents can give very different values."], "substrate": {"formula": "BaZrO3", "space_group": "Pm-3m", "lattice_lengths_A": [4.195, 4.195, 4.195], "face": "(100)", "cells_in_the_ending": 1, "outer_planes_before_relaxing": "ZrO₂, BaO at 2.1 Å", "on_the_relaxed_bare_face": "each element's outermost atom lies at a depth of 0.0 Å for O, 0.0 Å for Zr and 1.9 Å for Ba", "hse06_gap_eV": 4.68, "r2scan_rvv10_gap_without_spin_orbit_coupling_eV": 3.74, "spin_orbit_coupling_included": true, "bare_ionisation_energy_eV": 6.44, "bare_electron_affinity_eV": 1.76}, "film": {"formula": "AlGaAs2", "space_group": "P-4m2", "lattice_lengths_A": [3.996, 3.996, 5.672], "face": "(100)", "cells_in_the_ending": 1, "outer_planes_before_relaxing": "AlAs, GaAs at 2.0 Å", "on_the_relaxed_bare_face": "each element's outermost atom lies at a depth of 0.0 Å for As, 0.7 Å for Al and 2.1 Å for Ga", "note": "The lattice lengths are the unstrained crystal's, and the bare levels the strained film's.", "hse06_gap_eV": 1.75, "r2scan_rvv10_gap_without_spin_orbit_coupling_eV": 1.46, "spin_orbit_coupling_included": true, "bare_ionisation_energy_eV": 5.5, "bare_electron_affinity_eV": 3.75}, "fit": "3 cells of AlGaAs₂(100) on 4 of BaZrO₃(100), with [001] along [011], in 70.4 Å² and 172 atoms; the film is strained by +4.6% and −1.0% in the plane and −1.3% along its normal", "values": {"valence_offset_eV": 2.87, "conduction_offset_eV": -0.06, "work_of_separation_J_per_m2": 1.03, "shortest_distance_across_A": 1.79, "interface_dipole_eV": 1.92, "alignment": "between types I and II, as the two conduction edges are nearly level"}, "standard_errors": {}, "definitions": {"valence_offset_eV": "The film's valence edge less the substrate's.", "conduction_offset_eV": "The film's conduction edge less the substrate's.", "work_of_separation_J_per_m2": "The energy to part the interface into two relaxed slabs, with the film still strained.", "shortest_distance_across_A": "The shortest distance between an atom of the substrate and one of the film.", "interface_dipole_eV": "How far joining raises the film's levels against the substrate's, from where a common vacuum level puts them."}, "search": ["the learned potential PET-MAD, with D3's dispersion, relaxed 32 placings of 4 pairs of endings, and has a work of separation of 1.04 J/m² for this one", "BaZrO₃ ends, before relaxing and in one cell of its face, in ZrO₂, BaO at 2.1 Å", "AlGaAs₂ ends, before relaxing and in one cell of its face, in AlAs, GaAs at 2.0 Å", "AlGaAs₂'s indices are on its ordered cell's axes, and its (100) is the (110) face of its parent zincblende"], "other_endings": ["in the same DFT with BaZrO₃ ending in BaO, ZrO₂ at 2.1 Å, which ranks 0.30 J/m² behind: valence offset +1.86 eV, conduction offset −1.07 eV, dipole +2.58 eV and work of separation 0.73 J/m², with a bare ionisation energy of 4.78 eV for BaZrO₃ and Al–O nearest across (its joined cell's furthest atom, of O, moved 0.96 Å; less sure, for the start of a reaction or of mixing)", "in the same DFT with AlGaAs₂ ending in GaAs, AlAs at 2.0 Å, which ranks 0.48 J/m² behind: valence offset +2.16 eV, conduction offset −0.77 eV, dipole +1.30 eV and work of separation 0.55 J/m², with a bare ionisation energy of 5.58 eV for AlGaAs₂ and Ga–O nearest across (its joined cell's furthest atom, of O, moved 0.77 Å)"], "bonding": "shortest distance across 1.79 Å (Al–O, the film's atom first); contacts within 1.17 times their covalent radii and 0.7 Å of both atoms' shortest: Al–O 2.8 per nm² at 1.79 Å, As–Zr 7.1 per nm² at 2.69–3.42 Å, Al–Zr 1.4 per nm² at 3.23 Å", "structure": {"cell_A": [[4.195, 4.195, 0.0], [-8.389, 8.389, 0.0], [0.0, 0.0, 57.6]], "symbols": "Ba O Zr O O Ba O Zr O O Ba O Zr O O Ba O Zr O O Ba O Zr O O Ba O Zr O O Ba O Zr O O Ba O Zr O O Ba O Zr O O Ba O Zr O O Ba O Zr O O Ba O Zr O O Ba O Zr O O Ba O Zr O O Ba O Zr O O Ba O Zr O O Ba O Zr O O Ba O Zr O O Ba O Zr O O Ba O Zr O O Ga As Al As Ga As Al As Ga As Al As Ga As Al As Ga As Al As Ga As Al As Ga As Al As Ga As Al As Ga As Al As Ga As Al As Ga As Al As Ga As Al As Ga As Al As Ga As Al As Ga As Al As Ga As Al As Ga As Al As Ga As Al As", "substrate_atoms": 100, "positions_from_the_learned_potential_A": [[-4.19, 4.2, 7.38], [-2.11, 6.29, 7.23], [-2.1, 6.29, 9.27], [-4.2, 6.29, 9.3], [-2.1, 4.19, 9.3], [0.0, 8.39, 11.44], [-2.1, 6.29, 11.42], [-2.1, 6.29, 13.51], [-4.19, 6.29, 13.51], [-2.1, 4.19, 13.51], [-4.19, 4.19, 15.61], [-2.1, 6.29, 15.61], [-2.1, 6.29, 17.71], [-4.19, 6.29, 17.71], [-2.1, 4.19, 17.71], [-4.19, 4.19, 19.8], [-2.1, 6.29, 19.8], [-2.1, 6.28, 21.87], [-4.18, 6.28, 21.83], [-2.08, 4.19, 21.81], [-4.2, 4.21, 23.98], [-2.16, 6.03, 24.03], [-2.16, 6.43, 26.0], [-4.2, 6.33, 25.96], [-2.27, 4.32, 26.74], [-4.19, 8.39, 7.38], [-2.11, 10.48, 7.23], [-6.29, 6.29, 9.27], [-4.2, 10.48, 9.3], [-2.1, 8.39, 9.3], [-4.19, 8.39, 11.44], [-2.1, 10.49, 11.42], [-2.1, 10.49, 13.51], [-4.19, 10.49, 13.51], [-2.1, 8.39, 13.51], [-4.19, 8.39, 15.61], [-2.1, 10.49, 15.61], [-2.1, 10.49, 17.71], [-4.19, 10.49, 17.71], [-2.1, 8.39, 17.71], [-4.19, 8.39, 19.8], [-2.1, 10.49, 19.8], [-6.29, 6.29, 21.88], [-4.21, 10.5, 21.94], [-2.09, 8.37, 21.94], [-4.22, 8.36, 23.93], [-6.17, 6.41, 23.94], [-2.11, 10.48, 25.97], [-4.19, 10.45, 25.53], [-2.14, 8.4, 25.54], [-8.38, 8.39, 7.38], [2.09, 2.09, 7.23], [-6.29, 10.49, 9.27], [-0.0, 2.09, 9.3], [-6.29, 8.39, 9.3], [-4.19, 12.58, 11.44], [-6.29, 10.49, 11.42], [-6.29, 10.49, 13.51], [0.0, 2.1, 13.51], [-6.29, 8.39, 13.51], [0.0, 0.0, 15.61], [-6.29, 10.49, 15.61], [-6.29, 10.49, 17.71], [0.0, 2.1, 17.71], [-6.29, 8.39, 17.71], [0.0, 0.0, 19.8], [-6.29, 10.49, 19.8], [2.08, 2.09, 21.87], [-0.0, 2.1, 21.81], [-6.3, 8.4, 21.83], [-8.37, 8.39, 23.97], [1.83, 2.04, 24.02], [-6.16, 10.43, 25.98], [0.12, 1.92, 26.73], [-6.26, 8.38, 25.95], [0.01, 4.2, 7.38], [2.09, 6.29, 7.23], [-2.1, 2.1, 9.27], [-0.0, 6.29, 9.3], [2.1, 4.19, 9.3], [0.0, 4.19, 11.44], [2.1, 6.29, 11.42], [2.1, 6.29, 13.51], [0.0, 6.29, 13.51], [2.1, 4.19, 13.51], [0.0, 4.19, 15.61], [2.1, 6.29, 15.61], [2.1, 6.29, 17.71], [0.0, 6.29, 17.71], [2.1, 4.19, 17.71], [0.0, 4.19, 19.8], [2.1, 6.29, 19.8], [-2.08, 2.12, 21.89], [0.01, 6.29, 21.98], [2.09, 4.21, 21.98], [0.0, 4.2, 23.96], [-1.88, 2.31, 24.08], [1.94, 6.13, 26.1], [-0.02, 6.28, 25.78], [2.08, 4.17, 25.78], [-2.47, 7.27, 49.68], [-4.72, 7.82, 50.37], [-5.66, 6.87, 48.29], [-1.11, 8.63, 48.19], [-2.18, 7.56, 46.22], [-4.64, 7.9, 46.25], [-5.67, 6.87, 44.26], [-1.12, 8.62, 44.26], [-2.18, 7.58, 42.29], [-4.63, 7.93, 42.29], [-5.67, 6.87, 40.32], [-1.12, 8.62, 40.32], [-2.18, 7.58, 38.35], [-4.63, 7.93, 38.35], [-5.67, 6.87, 36.38], [-1.12, 8.62, 36.38], [-2.18, 7.58, 34.41], [-4.63, 7.93, 34.41], [-5.68, 6.88, 32.47], [-1.12, 8.64, 32.47], [-2.13, 7.56, 30.49], [-4.59, 7.96, 30.52], [-6.0, 6.55, 29.15], [-1.19, 8.51, 28.44], [-5.27, 10.07, 49.68], [0.87, 2.23, 50.37], [-0.07, 1.28, 48.29], [-3.91, 11.43, 48.19], [-4.98, 10.35, 46.22], [0.95, 2.3, 46.25], [-0.08, 1.28, 44.26], [-3.92, 11.42, 44.26], [-4.98, 10.37, 42.29], [0.96, 2.33, 42.29], [-0.08, 1.28, 40.32], [-3.92, 11.42, 40.32], [-4.98, 10.37, 38.35], [0.96, 2.33, 38.35], [-0.08, 1.28, 36.38], [-3.92, 11.42, 36.38], [-4.98, 10.37, 34.41], [0.96, 2.33, 34.41], [-0.09, 1.3, 32.4], [-3.92, 11.43, 32.46], [-4.99, 10.42, 30.49], [0.98, 2.31, 30.39], [-0.12, 1.28, 28.39], [-4.03, 11.37, 28.43], [0.33, 4.48, 49.68], [-1.92, 5.03, 50.37], [-2.86, 4.08, 48.29], [1.68, 5.83, 48.19], [0.61, 4.76, 46.22], [-1.84, 5.1, 46.25], [-2.88, 4.07, 44.26], [1.67, 5.82, 44.26], [0.61, 4.78, 42.29], [-1.84, 5.13, 42.29], [-2.88, 4.07, 40.32], [1.67, 5.82, 40.32], [0.61, 4.78, 38.35], [-1.84, 5.13, 38.35], [-2.88, 4.07, 36.38], [1.67, 5.82, 36.38], [0.61, 4.78, 34.41], [-1.84, 5.13, 34.41], [-2.87, 4.08, 32.4], [1.66, 5.82, 32.46], [0.57, 4.73, 30.52], [-1.85, 5.14, 30.4], [-2.89, 4.06, 28.4], [1.71, 5.89, 28.76]], "relaxed_positions_A": [[-4.19, 4.2, 7.38], [-2.11, 6.29, 7.23], [-2.1, 6.29, 9.27], [-4.2, 6.29, 9.3], [-2.1, 4.19, 9.3], [0.0, 8.39, 11.44], [-2.1, 6.29, 11.42], [-2.1, 6.29, 13.51], [-4.19, 6.29, 13.51], [-2.1, 4.19, 13.51], [-4.19, 4.19, 15.61], [-2.1, 6.29, 15.61], [-2.1, 6.29, 17.71], [-4.19, 6.29, 17.71], [-2.1, 4.19, 17.71], [-4.19, 4.19, 19.8], [-2.1, 6.29, 19.8], [-2.1, 6.27, 21.89], [-4.19, 6.28, 21.82], [-2.09, 4.19, 21.79], [-4.2, 4.21, 23.99], [-2.16, 6.02, 24.02], [-2.16, 6.42, 26.0], [-4.21, 6.32, 25.94], [-2.26, 4.32, 26.74], [-4.19, 8.39, 7.38], [-2.11, 10.48, 7.23], [-6.29, 6.29, 9.27], [-4.2, 10.48, 9.3], [-2.1, 8.39, 9.3], [-4.19, 8.39, 11.44], [-2.1, 10.49, 11.42], [-2.1, 10.49, 13.51], [-4.19, 10.49, 13.51], [-2.1, 8.39, 13.51], [-4.19, 8.39, 15.61], [-2.1, 10.49, 15.61], [-2.1, 10.49, 17.71], [-4.19, 10.49, 17.71], [-2.1, 8.39, 17.71], [-4.19, 8.39, 19.8], [-2.1, 10.49, 19.8], [-6.3, 6.29, 21.89], [-4.21, 10.49, 21.93], [-2.09, 8.37, 21.93], [-4.24, 8.34, 23.94], [-6.18, 6.4, 23.93], [-2.12, 10.46, 25.98], [-4.2, 10.44, 25.54], [-2.15, 8.39, 25.54], [-8.38, 8.39, 7.38], [2.09, 2.09, 7.23], [-6.29, 10.49, 9.27], [-0.0, 2.09, 9.3], [-6.29, 8.39, 9.3], [-4.19, 12.58, 11.44], [-6.29, 10.49, 11.42], [-6.29, 10.49, 13.51], [0.0, 2.1, 13.51], [-6.29, 8.39, 13.51], [0.0, 0.0, 15.61], [-6.29, 10.49, 15.61], [-6.29, 10.49, 17.71], [0.0, 2.1, 17.71], [-6.29, 8.39, 17.71], [0.0, 0.0, 19.8], [-6.29, 10.49, 19.8], [2.08, 2.09, 21.88], [-0.01, 2.1, 21.79], [-6.3, 8.4, 21.82], [-8.37, 8.39, 23.98], [1.82, 2.04, 24.02], [-6.16, 10.42, 25.99], [0.13, 1.93, 26.74], [-6.26, 8.38, 25.93], [0.01, 4.2, 7.38], [2.09, 6.29, 7.23], [-2.1, 2.1, 9.27], [-0.0, 6.29, 9.3], [2.1, 4.19, 9.3], [0.0, 4.19, 11.44], [2.1, 6.29, 11.42], [2.1, 6.29, 13.51], [0.0, 6.29, 13.51], [2.1, 4.19, 13.51], [0.0, 4.19, 15.61], [2.1, 6.29, 15.61], [2.1, 6.29, 17.71], [0.0, 6.29, 17.71], [2.1, 4.19, 17.71], [0.0, 4.19, 19.8], [2.1, 6.29, 19.8], [-2.08, 2.12, 21.9], [0.01, 6.28, 21.97], [2.09, 4.21, 21.97], [0.0, 4.2, 23.96], [-1.88, 2.31, 24.07], [1.94, 6.13, 26.1], [-0.02, 6.28, 25.77], [2.08, 4.17, 25.77], [-2.45, 7.29, 49.71], [-4.7, 7.84, 50.39], [-5.64, 6.89, 48.32], [-1.1, 8.65, 48.21], [-2.17, 7.58, 46.24], [-4.62, 7.92, 46.28], [-5.66, 6.89, 44.29], [-1.11, 8.64, 44.29], [-2.17, 7.6, 42.32], [-4.62, 7.95, 42.32], [-5.66, 6.89, 40.34], [-1.11, 8.64, 40.34], [-2.17, 7.6, 38.37], [-4.62, 7.95, 38.37], [-5.66, 6.89, 36.4], [-1.11, 8.64, 36.4], [-2.17, 7.6, 34.43], [-4.62, 7.95, 34.43], [-5.66, 6.9, 32.49], [-1.11, 8.65, 32.48], [-2.11, 7.59, 30.5], [-4.57, 8.0, 30.53], [-5.97, 6.59, 29.17], [-1.17, 8.57, 28.45], [-5.25, 10.09, 49.71], [0.89, 2.25, 50.39], [-0.05, 1.3, 48.32], [-3.89, 11.45, 48.21], [-4.96, 10.37, 46.24], [0.97, 2.32, 46.28], [-0.06, 1.3, 44.29], [-3.9, 11.44, 44.29], [-4.96, 10.39, 42.32], [0.98, 2.35, 42.32], [-0.06, 1.3, 40.34], [-3.9, 11.44, 40.34], [-4.96, 10.39, 38.37], [0.98, 2.35, 38.37], [-0.06, 1.3, 36.4], [-3.9, 11.44, 36.4], [-4.96, 10.39, 34.43], [0.98, 2.35, 34.43], [-0.06, 1.32, 32.42], [-3.91, 11.45, 32.48], [-4.98, 10.45, 30.5], [0.99, 2.34, 30.39], [-0.12, 1.3, 28.4], [-3.99, 11.4, 28.44], [0.34, 4.5, 49.71], [-1.91, 5.05, 50.39], [-2.85, 4.1, 48.32], [1.7, 5.85, 48.21], [0.63, 4.78, 46.24], [-1.83, 5.12, 46.28], [-2.86, 4.09, 44.29], [1.69, 5.84, 44.29], [0.63, 4.8, 42.32], [-1.82, 5.15, 42.32], [-2.86, 4.09, 40.34], [1.69, 5.84, 40.34], [0.63, 4.8, 38.37], [-1.82, 5.15, 38.37], [-2.86, 4.09, 36.4], [1.69, 5.84, 36.4], [0.63, 4.8, 34.43], [-1.82, 5.15, 34.43], [-2.86, 4.11, 32.42], [1.67, 5.85, 32.48], [0.58, 4.76, 30.55], [-1.83, 5.16, 30.4], [-2.88, 4.06, 28.4], [1.71, 5.89, 28.77]], "largest_force_eV_per_A": 0.029}, "run_times": ["structure search with the learned potential PET-MAD and D3 (172 atoms): 363 s on 16 vCPUs (Intel Xeon).", "r²SCAN+rVV10 potentials and edges of a bulk crystal in our DFT code, 2 runs (4 to 5 atoms): 5 to 7 s each on 16 vCPUs (AMD EPYC, Intel Xeon).", "HSE06 band edges of a bulk crystal in our DFT code, 2 runs (4 to 5 atoms): 5 to 9 s each on 16 vCPUs (AMD EPYC).", "r²SCAN+rVV10 relaxation of a slab in our DFT code, 7 runs (72 to 172 atoms): 42 to 1,631 s each on 16 vCPUs (AMD EPYC, Intel Xeon).", "r²SCAN+rVV10 single point of a slab in our DFT code, 7 runs (72 to 172 atoms): 61 to 404 s each on 16 vCPUs (AMD EPYC, Intel Xeon)."]}